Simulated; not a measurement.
{"property": "how strain changes a point defect's energies", "host": "silicon", "formula": "Si", "defect": "an interstitial O", "symbol": "O_i", "method": "Plane-wave PAW DFT, in a supercell of 256 sites with one k-point away from Γ, Gaussian smearing of 0.01 eV and no symmetry, at 0 K and without vibrations, dispersion or spin–orbit coupling. Each charge starts from its own lowest site, structure and spin, which a search of many sites, rebonded shapes and random moves had found in r²SCAN and HSE06, without strain and with an older build. HSE06 relaxed the atoms to 0.005 eV/Å without strain, and to 0.01 at each strain of the series. DD-r²SCAN and r²SCAN each moved the atoms again, without strain. Each method has its own lattice and elastic constants, and its cutoff's middle is 510 eV in HSE06, 570 eV in DD-r²SCAN and 570 eV in r²SCAN. DD-r²SCAN is a dielectric-dependent global hybrid on r²SCAN, whose 8.5% of exact exchange is the inverse of r²SCAN's optical permittivity. G₀W₀ gives only the slope of the host's gap, on r²SCAN's orbitals and lattice and among 6×6×6 k-points, and warned that its gap or screening isn't converged. Each relaxed cell was searched for lower electronic states. A strained one starts from the unstrained structure and magnetic order, so another form may come lower under strain. Dipoles come from the stress less the perfect supercell's, averaged over the defect's own symmetry.", "known_error": "Against measurements, and as a share of their mean size, HSE06 missed the volumes of 12 dopants in Si, Ge, GaAs and diamond by 20% on average, the pressure shifts of 16 levels in Si, Ge, GaAs and InP by 19%, and the traceless dipoles of 6 defects in Si and diamond by 26%, with every clear sign right. Most of those levels' shifts are largely the band's own. No other host was checked, and so no oxide or nitride.", "definitions": "Strain and stress are positive in tension. The conventional cell's a lies along x and its b in the plane of x and y, and tensors are listed as xx, yy, zz, yz, xz and xy. The elastic dipole is minus the formation energy's slope in the strain, with the atoms' chemical potentials fixed. The relaxation volume is that energy's slope in the pressure, where 1 Å³ is 6.24 meV/GPa. It's the crystal's change of volume at a fixed number of sites. An atom's listed neighbours are only its nearest, and may leave out bonds that are over about a tenth longer. Under biaxial strain the crystal is a film on the named plane with a free face, and under uniaxial stress a bar along the named direction with free sides, both by linear elasticity. Slopes are for the printed orientation under each equivalent plane or direction. The series takes at each sign the one that lowers the energy most, as if the defect could turn.", "notes": [], "host_crystal": {"space_group": "Fd-3m", "a_b_c_Å": {"HSE06": [5.439, 5.439, 5.439], "DD-r²SCAN": [5.438, 5.438, 5.438], "r²SCAN": [5.444, 5.444, 5.444]}, "volume_per_atom_Å3": {"HSE06": 20.11, "DD-r²SCAN": 20.1, "r²SCAN": 20.17}, "bulk_modulus_GPa": {"HSE06": 98, "DD-r²SCAN": 99, "r²SCAN": 97}, "elastic_constants_in_HSE06_GPa": {"C11": 169, "C12": 63, "C44": 81}, "band_gap_eV": {"HSE06": 1.14, "DD-r²SCAN": 1.13, "r²SCAN": 0.77}, "gap_under_pressure_meV_per_GPa": {"HSE06": -17.8, "DD-r²SCAN": -17.0, "r²SCAN": -17.7, "G₀W₀": -15.4}}, "states": [{"charge": 0, "net_spin_μB": 0, "structure_in_HSE06": {"point_group_within_0.04_Å": "2", "in_words": "One O lies between the sites, with 2 Si at 1.61 Å. The host's other largest moves are Si by 0.43 Å and Si by 0.43 Å.", "nearest_atoms_Å": ["O 0.00 0.00 0.00", "Si -0.96 0.93 0.90", "Si 0.89 -0.93 -0.96"]}, "Bader_charges_and_volumes_in_HSE06": "O -1.74 e and 15.9 Å³", "elastic_dipole_eV": {"HSE06": [7.7, 7.7, 7.7, 5.1, -5.1, -5.1], "DD-r²SCAN": [7.6, 7.6, 7.6, 5.2, -5.2, -5.2], "r²SCAN": [7.5, 7.5, 7.5, 5.1, -5.1, -5.1]}, "relaxation_volume_Å3": {"HSE06": 12.6, "DD-r²SCAN": 12.4, "r²SCAN": 12.4}, "slopes_of_the_formation_energy": {"meV_per_%_of_biaxial_strain": {"(0 0 1), (0 1 0), (1 0 0)": {"HSE06": -97, "DD-r²SCAN": -97, "r²SCAN": -95}}, "meV_per_%_of_strain_under_uniaxial_stress": {"[1 1 0], [1 0 1], [0 1 -1]": {"HSE06": 9, "DD-r²SCAN": 10, "r²SCAN": 10}, "[1 -1 0], [1 0 -1], [0 1 1]": {"HSE06": -99, "DD-r²SCAN": -101, "r²SCAN": -99}}}}], "agreement_of_the_methods": "Each of the defect's volumes and slopes has 3 methods. Of the 4 that aren't close to zero, they agree on every sign, and their range is a median 2% of the largest size.", "series_in_HSE06": {"hydrostatic_pressure": {"volume_change_%": [-1.5, 0.0, 1.5], "pressure_GPa": [1.52, 0.0, -1.42], "band_gap_eV": [1.109, 1.136, 1.162], "charge_0": {"change_in_formation_energy_meV": [116, 0, -114], "mean_distance_from_O_to_its_2_nearest_Si_Å": [1.607, 1.606, 1.608]}}, "biaxial_strain_on_(0 0 1)_unless_another_is_named": {"strain_%": [-2.0, -1.0, 0.0, 1.0, 2.0], "stress_GPa": [-3.92, -1.9, 0.0, 1.8, 3.49], "volume_change_per_unit_strain": 1.26, "band_gap_eV": [0.89, 1.015, 1.136, 0.965, 0.8], "charge_0": {"change_in_formation_energy_meV": [191, 96, 0, -96, -190], "mean_distance_from_O_to_its_2_nearest_Si_Å": [1.609, 1.607, 1.606, 1.608, 1.609]}}, "uniaxial_stress_along_[1 1 0]_unless_another_is_named": {"strain_%": [-1.0, 0.0, 1.0], "stress_GPa": [-1.76, 0.0, 1.7], "volume_change_per_unit_strain": 0.59, "band_gap_eV": [1.027, 1.136, 1.048], "charge_0": {"direction": ["[1 1 0]", null, "[1 -1 0]"], "change_in_formation_energy_meV": [-9, 0, -98], "mean_distance_from_O_to_its_2_nearest_Si_Å": [1.606, 1.606, 1.608]}}}, "run_times": ["HSE06 relaxation and search for lower states of the perfect supercell, in the DFT code (256 atoms): 48 s on one H200.", "HSE06 relaxation and search for lower states, in the DFT code (257 atoms): 65 s on one H200.", "HSE06 relaxations and searches for lower states under strain of the perfect supercell, in the DFT code, 4 runs (256 atoms): 83 to 147 s each on one H200.", "HSE06 relaxations and searches for lower states under strain, in the DFT code (257 atoms): 381 s on one H200.", "DD-r²SCAN relaxation and search for lower states of the perfect supercell, in the DFT code (256 atoms): 62 s on one H200.", "DD-r²SCAN relaxation and search for lower states, in the DFT code (257 atoms): 73 s on one H200.", "r²SCAN relaxation and search for lower states of the perfect supercell, in the DFT code (256 atoms): 229 s on 16 vCPUs (AMD EPYC).", "r²SCAN relaxation and search for lower states, in the DFT code (257 atoms): 226 s on 16 vCPUs (AMD EPYC)."]}